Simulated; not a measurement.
{"material": "Pm-3m LaAlO₃(110) on R-3m GeSb₂Te₄(0001)", "family": "junctions of semiconductors and insulators", "design": {"substrate": "GeSb2Te4", "film": "LaAlO3 Pm-3m", "fit": 1}, "method": "One abrupt interface between two stoichiometric slabs in vacuum, at 0 K, with the film strained to the substrate. Indices are on the axes of each space group's standard setting. Each crystal was relaxed beforehand in r²SCAN+rVV10 in VASP. The learned potential PET-MAD ranked its faces and endings, and with D3 chose the arrangement, and but for magnetic metals and some other magnets set the film's thinning and inner displacements and each slab's far face, which DFT holds as they are. r²SCAN+rVV10 in our DFT code (PAW, 480 eV, dipole correction) relaxed up to 6 Å on each side of the interface, and the same atoms of each slab alone, for up to three pairs of endings. The values are those of the pair with the highest work of separation less the cost of its two cuts, which is the potential's less what the bare slabs gain in DFT. Band edges are those of the unstrained bulk crystals in HSE06, plus any spin–orbit shift, lined up by the atoms' potentials in each slab's middle, and followed to the interface along any field there. The spin–orbit shifts of GeSb₂Te₄ are HSE06's own, on that build. They're how far the whole zone's edges move, against the mean potential, when the coupling is turned on. The spin–orbit shifts of LaAlO₃ are from r²SCAN in VASP.", "check_against_measurements": {"summary": "The valence offsets were compared with published measurements on 103 pairs, whatever face was measured, and the conduction offsets on 40, many of them derived from measured gaps. They were 0.91 and 0.93 eV off (root mean square). Half of the valence offsets were within 0.38 eV, but 19 missed by over 1 eV, and the worst by 3.9 eV. Sorted afterwards, those with a face that is said to be made neutral by a partly filled plane, or with a warning of a field, did no better than predicting no change, and those with a gap of over 6 eV were about 1.2 eV off. The work and the dipole are unchecked. About a fifth of the library was added after this comparison: most of its magnets, ordered alloys and semimetals, every crystal of over 24 atoms, and those with Pr, Nd or a noble gas.", "properties": {"valence offset": {"bar": "missed, with a mean error in a change of 0.92 eV, against a bar of 0.35 and 1.76 for predicting no change", "least_change_taken_as_resolved": "0.95 eV"}, "conduction offset": {"bar": "missed, with a mean error in a change of 0.70 eV, against a bar of 0.35 and 1.42 for predicting no change", "least_change_taken_as_resolved": "0.95 eV"}}}, "known_limit": "Our DFT code often warns that a k-mesh, which is shifted off Γ, lacks the crystal's symmetry. For 107 bulk crystals with that warning, the HSE06 gaps were within 0.1 eV of VASP's. Its effect on the slabs is untested.", "warnings": ["GeSb₂Te₄ is a small ordered cell, which stands for a crystal whose mixed atoms are usually disordered. Its gap and band edges may differ from a random one's by a few tenths of an eV.", "Nothing tests how far the two crystals would react in time, or whether this interface could be grown. Other faces, endings or oxygen contents can give very different values."], "caution": "Some of these results are doubtful; see the notes after them.", "substrate": {"formula": "GeSb2Te4", "space_group": "R-3m", "lattice_lengths_A": [4.26, 4.26, 41.25], "face": "(0001)", "cells_in_the_ending": 1, "outer_planes_before_relaxing": "Te, Sb at 1.7 Å", "on_the_relaxed_bare_face": "each element's outermost atom lies at a depth of 0.0 Å for Te, 1.7 Å for Sb and 5.4 Å for Ge", "hse06_gap_eV": 0.12, "r2scan_rvv10_gap_without_spin_orbit_coupling_eV": 0.31, "spin_orbit_coupling_included": true, "bare_ionisation_energy_eV": 4.57, "bare_electron_affinity_eV": 4.44}, "film": {"formula": "LaAlO3", "space_group": "Pm-3m", "lattice_lengths_A": [3.775, 3.775, 3.775], "face": "(110)", "cells_in_the_ending": 1, "outer_planes_before_relaxing": "O, LaAlO at 1.3 Å, O₂ at 2.7 Å (the cut goes through a plane of O₂, and leaves it partly filled, with O)", "on_the_relaxed_bare_face": "each element's outermost atom lies at a depth of 0.0 Å for O, 1.0 Å for La and 1.1 Å for Al", "note": "The lattice lengths are the unstrained crystal's, and the bare levels the strained film's.", "hse06_gap_eV": 4.87, "r2scan_rvv10_gap_without_spin_orbit_coupling_eV": 4.0, "spin_orbit_coupling_included": true, "bare_ionisation_energy_eV": 7.53, "bare_electron_affinity_eV": 2.67}, "fit": "4 cells of LaAlO₃(110) on 5 of GeSb₂Te₄(0001), with [001] along [10-10], in 78.6 Å² and 210 atoms; the film is strained by −0.3% and −2.3% in the plane and +0.9% along its normal", "values": {"valence_offset_eV": -2.88, "conduction_offset_eV": 1.86, "work_of_separation_J_per_m2": 0.37, "shortest_distance_across_A": 3.18, "interface_dipole_eV": 0.08, "alignment": "straddling (type I), with the lower conduction edge in GeSb₂Te₄ and the higher valence edge in GeSb₂Te₄"}, "standard_errors": {}, "definitions": {"valence_offset_eV": "The film's valence edge less the substrate's.", "conduction_offset_eV": "The film's conduction edge less the substrate's.", "work_of_separation_J_per_m2": "The energy to part the interface into two relaxed slabs, with the film still strained.", "shortest_distance_across_A": "The shortest distance between an atom of the substrate and one of the film.", "interface_dipole_eV": "How far joining raises the film's levels against the substrate's, from where a common vacuum level puts them."}, "search": ["the learned potential PET-MAD, with D3's dispersion, relaxed 32 placings, and has a work of separation of 0.42 J/m² for this one", "GeSb₂Te₄ ends, before relaxing and in one cell of its face, in Te, Sb at 1.7 Å", "LaAlO₃ ends, before relaxing and in one cell of its face, in O, LaAlO at 1.3 Å, O₂ at 2.7 Å (the cut goes through a plane of O₂, and leaves it partly filled, with O)"], "other_endings": [], "bonding": "shortest distance across 3.18 Å (O–Te, the film's atom first); contacts within 1.17 times their covalent radii and 0.7 Å of both atoms' shortest: La–Te 5.1 per nm² at 3.55–3.83 Å", "structure": {"cell_A": [[0.0, 7.378, 0.0], [-10.65, -3.689, 0.0], [0.0, 0.0, 60.48]], "symbols": "Te Sb Te Ge Te Sb Te Te Sb Te Ge Te Sb Te Te Sb Te Ge Te Sb Te Te Sb Te Ge Te Sb Te Te Sb Te Ge Te Sb Te Te Sb Te Ge Te Sb Te Te Sb Te Ge Te Sb Te Te Sb Te Ge Te Sb Te Te Sb Te Ge Te Sb Te Te Sb Te Ge Te Sb Te O La Al O O O La Al O O O La Al O O O La Al O O O La Al O O O La Al O O O La Al O O O La Al O O O La Al O O O La Al O O O La Al O O O La Al O O O La Al O O O La Al O O O La Al O O O La Al O O O La Al O O O La Al O O O La Al O O O La Al O O O La Al O O O La Al O O O La Al O O O La Al O O O La Al O O O La Al O O O La Al O O O La Al O O", "substrate_atoms": 70, "positions_from_the_learned_potential_A": [[-8.52, 2.46, 7.64], [-6.38, 1.23, 9.34], [-8.52, 0.0, 11.35], [-8.52, 2.46, 13.01], [-6.39, 1.23, 14.7], [-6.39, 3.69, 16.7], [-8.52, 2.46, 18.4], [-6.39, 1.23, 21.36], [-8.52, 0.0, 23.06], [-8.52, 2.46, 25.07], [-6.39, 1.23, 26.76], [-6.39, 3.7, 28.44], [-8.52, 2.45, 30.47], [-6.45, 1.24, 32.21], [-4.26, 2.46, 7.64], [-2.12, 1.23, 9.34], [-4.26, 0.0, 11.35], [-4.26, 2.46, 13.01], [-2.13, 1.23, 14.7], [-2.13, 3.69, 16.7], [-4.26, 2.46, 18.4], [-2.13, 1.23, 21.36], [-4.26, 0.0, 23.06], [-4.26, 2.46, 25.07], [-2.13, 1.23, 26.76], [-2.16, 3.66, 28.46], [-4.27, 2.5, 30.46], [-2.09, 1.24, 32.09], [-6.39, -1.23, 7.64], [-4.25, 4.92, 9.34], [-6.39, 3.69, 11.35], [-6.39, -1.23, 13.01], [-4.26, 4.92, 14.7], [-4.26, -0.0, 16.7], [-6.39, -1.23, 18.4], [-4.26, 4.92, 21.36], [-6.39, 3.69, 23.06], [-6.39, -1.23, 25.07], [-4.26, 4.92, 26.76], [-4.25, 0.0, 28.36], [-6.38, -1.2, 30.38], [-4.27, 4.93, 32.07], [-10.65, -1.23, 7.64], [-8.51, -2.46, 9.34], [-10.65, -3.69, 11.35], [-10.65, -1.23, 13.01], [-8.52, -2.46, 14.7], [-8.52, -0.0, 16.7], [-10.65, -1.23, 18.4], [-8.52, -2.46, 21.36], [-10.65, -3.69, 23.06], [-10.65, -1.23, 25.07], [-8.52, -2.46, 26.76], [-8.52, -0.01, 28.39], [-10.64, -1.17, 30.4], [-8.46, -2.46, 32.04], [-2.13, 6.15, 7.64], [-10.64, 1.23, 9.34], [-2.13, 3.69, 11.35], [-2.13, 6.15, 13.01], [-0.0, 4.92, 14.7], [-0.0, 7.38, 16.7], [-2.13, 6.15, 18.4], [-0.0, 4.92, 21.36], [-2.13, 3.69, 23.06], [-2.13, 6.15, 25.07], [-0.0, 4.92, 26.76], [-10.64, -3.68, 28.4], [-2.13, 6.15, 30.39], [-0.06, 4.93, 32.12], [-3.82, -0.59, 52.84], [-2.86, 1.26, 51.84], [-5.32, -0.59, 51.77], [-5.65, 1.25, 51.99], [-6.84, -0.59, 50.56], [-4.24, -0.59, 50.31], [-5.51, 1.25, 49.09], [-2.82, -0.59, 49.11], [-2.81, 1.25, 49.11], [-4.12, -0.59, 47.71], [-6.79, -0.59, 47.79], [-8.15, 1.25, 46.42], [-5.49, -0.59, 46.42], [-5.49, 1.25, 46.42], [-6.82, -0.59, 45.07], [-4.16, -0.59, 45.07], [-5.49, 1.25, 43.72], [-8.15, -0.59, 43.72], [-8.15, 1.25, 43.73], [-4.16, -0.59, 42.38], [-6.82, -0.59, 42.38], [-8.15, 1.25, 41.03], [-5.49, -0.59, 41.03], [-5.49, 1.25, 41.03], [-6.79, -0.59, 39.65], [-4.11, -0.6, 39.74], [-5.51, 1.25, 38.35], [-8.15, -0.59, 38.33], [-8.12, 1.25, 38.33], [-4.25, -0.64, 37.15], [-6.86, -0.61, 36.87], [-8.17, 1.25, 35.57], [-5.34, -0.6, 35.7], [-5.61, 1.25, 35.59], [-3.87, -0.58, 34.61], [-9.14, 3.1, 52.84], [-8.19, -2.43, 51.84], [-10.64, 3.1, 51.77], [-0.33, 1.25, 51.99], [-1.51, 6.79, 50.56], [-9.57, 3.1, 50.31], [-0.19, 1.25, 49.09], [-8.15, 3.1, 49.11], [-8.13, -2.44, 49.11], [-9.44, 3.1, 47.71], [-1.47, 6.79, 47.79], [-2.83, 1.25, 46.42], [-0.17, 6.79, 46.42], [-0.16, 1.25, 46.42], [-1.5, 6.79, 45.07], [-9.48, 3.1, 45.07], [-0.16, 1.25, 43.72], [-2.83, -0.59, 43.72], [-2.83, 1.25, 43.73], [-9.48, 3.1, 42.38], [-1.5, 6.79, 42.38], [-2.83, 1.25, 41.03], [-0.17, 6.79, 41.03], [-0.16, 1.25, 41.03], [-1.46, 6.8, 39.65], [-9.44, 3.09, 39.74], [-0.18, 1.26, 38.36], [-2.82, -0.59, 38.34], [-2.83, 1.25, 38.32], [-9.58, 3.09, 37.15], [-1.54, 6.8, 36.87], [-2.86, 1.25, 35.58], [-0.01, 6.78, 35.71], [-0.29, 1.25, 35.52], [-9.19, 3.07, 34.61], [-3.82, 3.1, 52.84], [-2.86, 4.94, 51.84], [-5.32, 3.1, 51.77], [-5.65, 4.94, 51.99], [-6.84, 3.1, 50.56], [-4.24, 3.1, 50.31], [-5.51, 4.94, 49.09], [-2.82, 3.1, 49.11], [-2.81, 4.94, 49.11], [-4.12, 3.1, 47.71], [-6.79, 3.1, 47.79], [-8.15, -2.44, 46.42], [-5.49, 3.1, 46.42], [-5.49, 4.94, 46.42], [-6.82, 3.1, 45.07], [-4.16, 3.1, 45.07], [-5.49, 4.94, 43.72], [-8.15, 3.1, 43.72], [-8.15, -2.44, 43.73], [-4.16, 3.1, 42.38], [-6.82, 3.1, 42.38], [-8.15, -2.44, 41.03], [-5.49, 3.1, 41.03], [-5.49, 4.94, 41.03], [-6.79, 3.1, 39.65], [-4.11, 3.1, 39.74], [-5.51, 4.94, 38.38], [-8.15, 3.1, 38.33], [-8.14, -2.44, 38.35], [-4.25, 3.14, 37.15], [-6.86, 3.12, 36.87], [-8.19, -2.44, 35.57], [-5.34, 3.11, 35.71], [-5.66, 4.94, 35.46], [-3.86, 3.09, 34.62], [-9.14, -0.59, 52.84], [-8.19, 1.26, 51.84], [-10.64, -0.59, 51.77], [-0.33, 4.94, 51.99], [-1.51, 3.1, 50.56], [-9.57, -0.59, 50.31], [-0.19, 4.94, 49.09], [-8.15, -0.59, 49.11], [-8.13, 1.25, 49.11], [-9.44, -0.59, 47.71], [-1.47, 3.1, 47.79], [-2.83, 4.94, 46.42], [-0.17, 3.1, 46.42], [-0.16, 4.94, 46.42], [-1.5, 3.1, 45.07], [-9.48, -0.59, 45.07], [-0.16, 4.94, 43.72], [-2.83, 3.1, 43.72], [-2.83, 4.94, 43.73], [-9.48, -0.59, 42.38], [-1.5, 3.1, 42.38], [-2.83, 4.94, 41.03], [-0.17, 3.1, 41.03], [-0.16, 4.94, 41.03], [-1.46, 3.08, 39.65], [-9.44, -0.59, 39.74], [-0.18, 4.94, 38.37], [-2.82, 3.1, 38.34], [-2.78, 4.94, 38.35], [-9.58, -0.59, 37.15], [-1.54, 3.09, 36.87], [-2.86, 4.95, 35.59], [-0.01, 3.1, 35.71], [-0.34, 4.94, 35.53], [-9.19, -0.56, 34.61]], "relaxed_positions_A": [[-8.52, 2.46, 7.64], [-6.38, 1.23, 9.34], [-8.52, 0.0, 11.35], [-8.52, 2.46, 13.01], [-6.39, 1.23, 14.7], [-6.39, 3.69, 16.7], [-8.52, 2.46, 18.4], [-6.39, 1.23, 21.36], [-8.52, 0.0, 23.06], [-8.52, 2.46, 25.07], [-6.39, 1.23, 26.76], [-6.39, 3.69, 28.45], [-8.51, 2.47, 30.45], [-6.43, 1.25, 32.17], [-4.26, 2.46, 7.64], [-2.12, 1.23, 9.34], [-4.26, 0.0, 11.35], [-4.26, 2.46, 13.01], [-2.13, 1.23, 14.7], [-2.13, 3.69, 16.7], [-4.26, 2.46, 18.4], [-2.13, 1.23, 21.36], [-4.26, 0.0, 23.06], [-4.26, 2.46, 25.07], [-2.13, 1.23, 26.76], [-2.15, 3.68, 28.46], [-4.26, 2.51, 30.46], [-2.09, 1.25, 32.1], [-6.39, -1.23, 7.64], [-4.25, 4.92, 9.34], [-6.39, 3.69, 11.35], [-6.39, -1.23, 13.01], [-4.26, 4.92, 14.7], [-4.26, 0.0, 16.7], [-6.39, -1.23, 18.4], [-4.26, 4.92, 21.36], [-6.39, 3.69, 23.06], [-6.39, -1.23, 25.07], [-4.26, 4.92, 26.76], [-4.26, 0.01, 28.38], [-6.38, -1.22, 30.37], [-4.27, 4.94, 32.08], [-10.65, -1.23, 7.64], [-8.51, -2.46, 9.34], [-10.65, -3.69, 11.35], [-10.65, -1.23, 13.01], [-8.52, -2.46, 14.7], [-8.52, 0.0, 16.7], [-10.65, -1.23, 18.4], [-8.52, -2.46, 21.36], [-10.65, -3.69, 23.06], [-10.65, -1.23, 25.07], [-8.52, -2.46, 26.76], [-8.52, 0.01, 28.41], [-10.65, -1.18, 30.41], [-8.47, -2.44, 32.05], [-2.13, 6.15, 7.64], [-10.64, 1.23, 9.34], [-2.13, 3.69, 11.35], [-2.13, 6.15, 13.01], [0.0, 4.92, 14.7], [0.0, 7.38, 16.7], [-2.13, 6.15, 18.4], [0.0, 4.92, 21.36], [-2.13, 3.69, 23.06], [-2.13, 6.15, 25.07], [0.0, 4.92, 26.76], [-10.65, -3.68, 28.41], [-2.13, 6.14, 30.4], [-0.06, 4.94, 32.13], [-3.82, -0.59, 52.88], [-2.87, 1.26, 51.88], [-5.32, -0.59, 51.81], [-5.66, 1.25, 52.02], [-6.84, -0.59, 50.6], [-4.25, -0.59, 50.35], [-5.52, 1.26, 49.12], [-2.83, -0.59, 49.15], [-2.81, 1.25, 49.15], [-4.12, -0.59, 47.75], [-6.8, -0.59, 47.83], [-8.16, 1.25, 46.46], [-5.49, -0.59, 46.46], [-5.49, 1.25, 46.46], [-6.83, -0.59, 45.11], [-4.16, -0.59, 45.11], [-5.49, 1.25, 43.76], [-8.16, -0.59, 43.76], [-8.15, 1.25, 43.76], [-4.16, -0.59, 42.41], [-6.83, -0.59, 42.42], [-8.16, 1.25, 41.07], [-5.49, -0.59, 41.07], [-5.49, 1.25, 41.07], [-6.79, -0.59, 39.67], [-4.12, -0.6, 39.77], [-5.51, 1.25, 38.38], [-8.15, -0.59, 38.36], [-8.12, 1.25, 38.35], [-4.25, -0.64, 37.17], [-6.86, -0.61, 36.89], [-8.17, 1.25, 35.59], [-5.33, -0.6, 35.72], [-5.61, 1.25, 35.6], [-3.86, -0.59, 34.63], [-9.15, 3.1, 52.88], [-8.19, -2.43, 51.88], [-10.65, 3.1, 51.81], [-0.33, 1.25, 52.02], [-1.52, 6.79, 50.6], [-9.57, 3.1, 50.35], [-0.19, 1.26, 49.12], [-8.15, 3.1, 49.15], [-8.14, -2.44, 49.15], [-9.45, 3.1, 47.75], [-1.47, 6.79, 47.83], [-2.83, 1.25, 46.46], [-0.17, 6.79, 46.46], [-0.17, 1.25, 46.46], [-1.5, 6.79, 45.11], [-9.49, 3.1, 45.11], [-0.17, 1.25, 43.76], [-2.83, -0.59, 43.76], [-2.83, 1.25, 43.76], [-9.49, 3.1, 42.41], [-1.5, 6.79, 42.42], [-2.83, 1.25, 41.07], [-0.17, 6.79, 41.07], [-0.17, 1.25, 41.07], [-1.46, 6.8, 39.68], [-9.44, 3.09, 39.77], [-0.19, 1.25, 38.38], [-2.83, -0.59, 38.36], [-2.83, 1.25, 38.35], [-9.58, 3.1, 37.17], [-1.53, 6.8, 36.89], [-2.85, 1.25, 35.58], [-0.01, 6.79, 35.73], [-0.3, 1.25, 35.53], [-9.19, 3.07, 34.63], [-3.82, 3.1, 52.88], [-2.87, 4.94, 51.88], [-5.32, 3.1, 51.81], [-5.66, 4.94, 52.02], [-6.84, 3.1, 50.6], [-4.25, 3.1, 50.35], [-5.52, 4.94, 49.12], [-2.83, 3.1, 49.15], [-2.81, 4.94, 49.15], [-4.12, 3.1, 47.75], [-6.8, 3.1, 47.83], [-8.16, -2.44, 46.46], [-5.49, 3.1, 46.46], [-5.49, 4.94, 46.46], [-6.83, 3.1, 45.11], [-4.16, 3.1, 45.11], [-5.49, 4.94, 43.76], [-8.16, 3.1, 43.76], [-8.15, -2.44, 43.76], [-4.16, 3.1, 42.41], [-6.83, 3.1, 42.42], [-8.16, -2.44, 41.07], [-5.49, 3.1, 41.07], [-5.49, 4.94, 41.07], [-6.79, 3.1, 39.67], [-4.11, 3.1, 39.77], [-5.52, 4.94, 38.4], [-8.15, 3.1, 38.36], [-8.14, -2.44, 38.37], [-4.26, 3.14, 37.17], [-6.86, 3.12, 36.89], [-8.18, -2.44, 35.59], [-5.33, 3.11, 35.72], [-5.67, 4.94, 35.48], [-3.86, 3.1, 34.64], [-9.15, -0.59, 52.88], [-8.19, 1.26, 51.88], [-10.65, -0.59, 51.81], [-0.33, 4.94, 52.02], [-1.52, 3.1, 50.6], [-9.57, -0.59, 50.35], [-0.19, 4.94, 49.12], [-8.15, -0.59, 49.15], [-8.14, 1.25, 49.15], [-9.45, -0.59, 47.75], [-1.47, 3.1, 47.83], [-2.83, 4.94, 46.46], [-0.17, 3.1, 46.46], [-0.17, 4.94, 46.46], [-1.5, 3.1, 45.11], [-9.49, -0.59, 45.11], [-0.17, 4.94, 43.76], [-2.83, 3.1, 43.76], [-2.83, 4.94, 43.76], [-9.49, -0.59, 42.41], [-1.5, 3.1, 42.42], [-2.83, 4.94, 41.07], [-0.17, 3.1, 41.07], [-0.17, 4.94, 41.07], [-1.46, 3.08, 39.67], [-9.44, -0.58, 39.77], [-0.19, 4.94, 38.39], [-2.83, 3.1, 38.36], [-2.78, 4.94, 38.37], [-9.58, -0.59, 37.17], [-1.54, 3.09, 36.89], [-2.85, 4.94, 35.62], [-0.01, 3.1, 35.72], [-0.34, 4.94, 35.55], [-9.19, -0.57, 34.63]], "largest_force_eV_per_A": 0.022}, "notes_on_the_results": {"warnings": ["Spin–orbit coupling may close or invert GeSb₂Te₄'s gap, so its edges may be out by a few tenths of an eV.", "LaAlO₃'s bare levels, and so the dipole, are those of its partly filled plane, and may be far from a real surface's. So may the line-up, where the crystals hardly bond.", "The comparison with measurements had no search of the whole zone, and took every spin–orbit shift from r²SCAN, so it doesn't test how the edges of GeSb₂Te₄ are found here."]}, "run_times": ["structure search with the learned potential PET-MAD and D3 (210 atoms): 534 s on 16 vCPUs (AMD EPYC).", "r²SCAN+rVV10 potentials and edges of a bulk crystal in our DFT code, 2 runs (5 to 7 atoms): 4 to 18 s each on 16 vCPUs (AMD EPYC, Intel Xeon).", "HSE06 band edges of a bulk crystal in our DFT code, 2 runs (5 to 7 atoms): 5 to 31 s each on 16 vCPUs (AMD EPYC).", "r²SCAN+rVV10 relaxation of a slab in our DFT code, 3 runs (70 to 210 atoms): 39 to 814 s each on 16 vCPUs (AMD EPYC, Intel Xeon).", "r²SCAN+rVV10 single point of a slab in our DFT code, 3 runs (70 to 210 atoms): 30 to 359 s each on 16 vCPUs (AMD EPYC).", "HSE06 band edges of GeSb₂Te₄, at listed points and over the zone, in our DFT code (7 atoms): 35 s on 16 vCPUs (Intel Xeon).", "HSE06 band edges of GeSb₂Te₄ over the zone, without and with spin–orbit coupling, each started from r²SCAN, in our DFT code (7 atoms): 131 s on 16 vCPUs (Intel Xeon).", "HSE06 band edges of LaAlO₃, at listed points and over the zone, in our DFT code (5 atoms): 9 s on 16 vCPUs (AMD EPYC)."]}